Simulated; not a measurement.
{"material": "P6₃mc BeO(11-20) on P2₁3 RuSi(110)", "family": "junctions of semiconductors and insulators", "design": {"substrate": "RuSi", "film": "BeO", "fit": 1}, "method": "One abrupt interface between two stoichiometric slabs in vacuum, at 0 K, with the film strained to the substrate. Indices are on the axes of each space group's standard setting. Each crystal was relaxed beforehand in r²SCAN+rVV10 in VASP. The learned potential PET-MAD ranked its faces and endings, and with D3 chose the arrangement, and but for magnetic metals and some other magnets set the film's thinning and inner displacements and each slab's far face, which DFT holds as they are. r²SCAN+rVV10 in our DFT code (PAW, 480 eV, dipole correction) relaxed up to 6 Å on each side of the interface, and the same atoms of each slab alone, for up to three pairs of endings. The values are those of the pair with the highest work of separation less the cost of its two cuts, which is the potential's less what the bare slabs gain in DFT. Band edges are those of the unstrained bulk crystals in HSE06, plus any spin–orbit shift from r²SCAN in VASP, lined up by the atoms' potentials in each slab's middle, and followed to the interface along any field there.", "check_against_measurements": {"summary": "The valence offsets were compared with published measurements on 103 pairs, whatever face was measured, and the conduction offsets on 40, many of them derived from measured gaps. They were 0.91 and 0.93 eV off (root mean square). Half of the valence offsets were within 0.38 eV, but 19 missed by over 1 eV, and the worst by 3.9 eV. Sorted afterwards, those with a face that is said to be made neutral by a partly filled plane, or with a warning of a field, did no better than predicting no change, and those with a gap of over 6 eV were about 1.2 eV off. The work and the dipole are unchecked. About a fifth of the library was added after this comparison: most of its magnets, ordered alloys and semimetals, every crystal of over 24 atoms, and those with Pr, Nd or a noble gas.", "properties": {"valence offset": {"bar": "missed, with a mean error in a change of 0.92 eV, against a bar of 0.35 and 1.76 for predicting no change", "least_change_taken_as_resolved": "0.95 eV"}, "conduction offset": {"bar": "missed, with a mean error in a change of 0.70 eV, against a bar of 0.35 and 1.42 for predicting no change", "least_change_taken_as_resolved": "0.95 eV"}}}, "warnings": ["Nothing tests how far the two crystals would react in time, or whether this interface could be grown. Other faces, endings or oxygen contents can give very different values."], "caution": "Some of these results are doubtful; see the notes after them.", "substrate": {"formula": "RuSi", "space_group": "P2_13", "lattice_lengths_A": [4.701, 4.701, 4.701], "face": "(110)", "cells_in_the_ending": 1, "outer_planes_before_relaxing": "Si, RuSi at 0.6 Å, Ru₂ at 1.4 Å, RuSi at 2.2 Å", "on_the_relaxed_bare_face": "each element's outermost atom lies at a depth of 0.0 Å for Si and 0.5 Å for Ru", "hse06_gap_eV": 0.7, "r2scan_rvv10_gap_without_spin_orbit_coupling_eV": 0.3, "spin_orbit_coupling_included": true, "bare_ionisation_energy_eV": 5.49, "bare_electron_affinity_eV": 4.8}, "film": {"formula": "BeO", "space_group": "P6_3mc", "lattice_lengths_A": [2.689, 2.689, 4.366], "face": "(11-20)", "cells_in_the_ending": 1, "outer_planes_before_relaxing": "Be₂O₂, Be₂O₂ at 1.3 Å, Be₂O₂ at 2.7 Å", "on_the_relaxed_bare_face": "each element's outermost atom lies at a depth of 0.0 Å for O and 0.2 Å for Be", "note": "The lattice lengths are the unstrained crystal's, and the bare levels the strained film's.", "hse06_gap_eV": 9.59, "r2scan_rvv10_gap_without_spin_orbit_coupling_eV": 8.51, "spin_orbit_coupling_included": false, "bare_ionisation_energy_eV": 8.61, "bare_electron_affinity_eV": -0.99}, "fit": "3 cells of BeO(11-20) on 2 of RuSi(110), with [1-100] along [001], in 62.5 Å² and 256 atoms; the film is strained by +1.5% and +0.9% in the plane and −0.3% along its normal", "values": {"valence_offset_eV": -4.92, "conduction_offset_eV": 3.98, "work_of_separation_J_per_m2": 0.66, "shortest_distance_across_A": 1.78, "interface_dipole_eV": -1.81, "alignment": "straddling (type I), with the lower conduction edge in RuSi and the higher valence edge in RuSi"}, "standard_errors": {}, "definitions": {"valence_offset_eV": "The film's valence edge less the substrate's.", "conduction_offset_eV": "The film's conduction edge less the substrate's.", "work_of_separation_J_per_m2": "The energy to part the interface into two relaxed slabs, with the film still strained.", "shortest_distance_across_A": "The shortest distance between an atom of the substrate and one of the film.", "interface_dipole_eV": "How far joining raises the film's levels against the substrate's, from where a common vacuum level puts them."}, "search": ["the learned potential PET-MAD, with D3's dispersion, relaxed 32 placings, and has a work of separation of 0.90 J/m² for this one", "RuSi ends, before relaxing and in one cell of its face, in Si, RuSi at 0.6 Å, Ru₂ at 1.4 Å, RuSi at 2.2 Å", "BeO ends, before relaxing and in one cell of its face, in Be₂O₂, Be₂O₂ at 1.3 Å, Be₂O₂ at 2.7 Å"], "other_endings": [], "bonding": "shortest distance across 1.78 Å (O–Si, the film's atom first); contacts within 1.17 times their covalent radii and 0.7 Å of both atoms' shortest: O–Si 3.2 per nm² at 1.78–1.84 Å, O–Ru 1.6 per nm² at 2.22 Å, Be–Ru 3.2 per nm² at 2.38–2.52 Å", "structure": {"cell_A": [[4.701, 0.0, 0.0], [0.0, 13.297, 0.0], [0.0, 0.0, 51.84]], "symbols": "Si Ru Si Ru Ru Ru Si Si Si Ru Si Ru Ru Ru Si Si Si Ru Si Ru Ru Ru Si Si Si Ru Si Ru Ru Ru Si Si Si Ru Si Ru Ru Ru Si Si Si Ru Si Ru Ru Ru Si Si Si Ru Si Ru Ru Ru Si Si Si Ru Si Ru Ru Ru Si Si Si Ru Si Ru Ru Ru Si Si Si Ru Si Ru Ru Ru Si Si Si Ru Si Ru Ru Ru Si Si Si Ru Si Ru Ru Ru Si Si Si Ru Si Ru Ru Ru Si Si Si Ru Si Ru Ru Ru Si Si Be Be O O Be Be O O Be Be O O Be Be O O Be Be O O Be Be O O Be Be O O Be Be O O Be Be O O Be Be O O Be Be O O Be Be O O Be Be O O Be Be O O Be Be O O Be Be O O Be Be O O Be Be O O Be Be O O Be Be O O Be Be O O Be Be O O Be Be O O Be Be O O Be Be O O Be Be O O Be Be O O Be Be O O Be Be O O Be Be O O Be Be O O Be Be O O Be Be O O Be Be O O Be Be O O Be Be O O", "substrate_atoms": 112, "positions_from_the_learned_potential_A": [[2.84, 3.23, 6.51], [0.52, 2.63, 7.03], [1.89, 0.64, 7.18], [4.22, 6.75, 7.78], [1.9, 5.0, 7.91], [2.92, 2.42, 8.72], [4.32, 4.45, 8.45], [0.44, 1.73, 9.25], [2.79, 6.61, 9.7], [0.54, 5.86, 10.29], [1.96, 3.95, 10.29], [4.15, 3.34, 11.11], [1.8, 1.66, 11.18], [2.92, 5.78, 11.95], [4.29, 1.08, 11.95], [0.41, 4.99, 12.54], [2.76, 3.32, 13.03], [0.56, 2.53, 13.61], [1.94, 0.58, 13.61], [4.14, 0.0, 14.41], [1.79, 4.99, 14.48], [2.92, 2.46, 15.28], [4.29, 4.4, 15.28], [0.41, 1.66, 15.86], [2.76, 0.0, 16.36], [0.56, 5.85, 16.94], [1.94, 3.91, 16.94], [4.14, 3.32, 17.74], [1.79, 1.66, 17.8], [2.92, 5.78, 18.6], [4.29, 1.08, 18.6], [0.41, 4.99, 19.18], [2.76, 3.32, 19.68], [0.56, 2.53, 20.26], [1.94, 0.58, 20.26], [4.14, 0.0, 21.06], [1.79, 4.99, 21.13], [2.92, 2.46, 21.93], [4.29, 4.4, 21.93], [0.41, 1.66, 22.51], [2.76, 0.0, 23.0], [0.56, 5.85, 23.59], [1.94, 3.91, 23.59], [4.17, 3.32, 24.37], [1.81, 1.65, 24.41], [2.84, 5.74, 25.22], [4.29, 1.05, 25.2], [0.4, 5.06, 25.84], [2.79, 3.37, 26.29], [0.66, 2.5, 26.79], [1.98, 0.57, 27.01], [4.25, 0.09, 27.53], [1.64, 4.92, 27.84], [3.08, 2.5, 28.47], [3.97, 4.69, 28.5], [0.75, 2.96, 29.07], [2.84, 9.88, 6.51], [0.52, 9.28, 7.03], [1.89, 7.29, 7.18], [4.22, 0.1, 7.78], [1.9, 11.65, 7.91], [2.92, 9.07, 8.72], [4.32, 11.1, 8.45], [0.44, 8.38, 9.25], [2.79, 13.26, 9.7], [0.54, 12.5, 10.29], [1.96, 10.6, 10.29], [4.15, 9.98, 11.11], [1.8, 8.31, 11.18], [2.92, 12.43, 11.95], [4.29, 7.73, 11.95], [0.41, 11.63, 12.54], [2.76, 9.97, 13.03], [0.56, 9.17, 13.61], [1.94, 7.23, 13.61], [4.14, 6.65, 14.41], [1.79, 11.63, 14.48], [2.92, 9.11, 15.28], [4.29, 11.05, 15.28], [0.41, 8.31, 15.86], [2.76, 6.65, 16.36], [0.56, 12.5, 16.94], [1.94, 10.56, 16.94], [4.14, 9.97, 17.74], [1.79, 8.31, 17.8], [2.92, 12.43, 18.6], [4.29, 7.73, 18.6], [0.41, 11.63, 19.18], [2.76, 9.97, 19.68], [0.56, 9.17, 20.26], [1.94, 7.23, 20.26], [4.14, 6.65, 21.06], [1.79, 11.63, 21.13], [2.92, 9.11, 21.93], [4.29, 11.05, 21.93], [0.41, 8.31, 22.51], [2.76, 6.65, 23.0], [0.56, 12.5, 23.59], [1.94, 10.56, 23.59], [4.13, 9.97, 24.39], [1.77, 8.3, 24.46], [2.91, 12.42, 25.27], [4.27, 7.7, 25.25], [0.46, 11.67, 25.83], [2.79, 9.92, 26.37], [0.56, 9.26, 26.9], [1.89, 7.25, 27.04], [4.13, 6.76, 27.56], [1.85, 11.63, 27.78], [3.01, 9.12, 28.7], [4.23, 11.12, 28.29], [0.47, 8.13, 29.08], [0.12, 3.67, 45.15], [3.6, 5.89, 45.15], [0.25, 5.18, 45.33], [3.47, 7.4, 45.33], [2.63, 3.55, 44.09], [1.09, 5.77, 44.08], [2.64, 5.22, 44.05], [1.08, 7.44, 44.06], [0.29, 3.56, 42.68], [3.43, 5.78, 42.68], [0.29, 5.23, 42.7], [3.43, 7.45, 42.7], [2.64, 3.56, 41.37], [1.08, 5.77, 41.37], [2.64, 5.23, 41.37], [1.08, 7.44, 41.37], [0.29, 3.56, 40.03], [3.43, 5.77, 40.03], [0.29, 5.23, 40.03], [3.43, 7.44, 40.03], [2.64, 3.56, 38.69], [1.08, 5.77, 38.69], [2.64, 5.23, 38.69], [1.08, 7.44, 38.69], [0.29, 3.56, 37.35], [3.43, 5.77, 37.35], [0.29, 5.23, 37.35], [3.43, 7.44, 37.35], [2.64, 3.56, 36.01], [1.08, 5.77, 36.01], [2.64, 5.23, 36.01], [1.08, 7.44, 36.01], [0.29, 3.56, 34.7], [3.42, 5.78, 34.7], [0.28, 5.23, 34.66], [3.43, 7.44, 34.66], [2.64, 3.57, 33.36], [1.08, 5.78, 33.36], [2.64, 5.23, 33.35], [1.07, 7.44, 33.32], [0.26, 3.58, 32.07], [3.42, 5.77, 32.01], [0.27, 5.22, 31.97], [3.42, 7.43, 31.98], [2.68, 3.63, 30.69], [1.18, 5.78, 30.76], [2.59, 5.19, 30.77], [1.05, 7.41, 30.67], [0.12, 12.53, 45.15], [3.6, 1.45, 45.15], [0.25, 0.75, 45.33], [3.47, 2.96, 45.33], [2.63, 12.42, 44.09], [1.09, 1.34, 44.08], [2.64, 0.79, 44.05], [1.08, 3.01, 44.06], [0.29, 12.43, 42.68], [3.43, 1.35, 42.68], [0.29, 0.8, 42.7], [3.43, 3.01, 42.7], [2.64, 12.42, 41.37], [1.08, 1.34, 41.37], [2.64, 0.8, 41.37], [1.08, 3.01, 41.37], [0.29, 12.42, 40.03], [3.43, 1.34, 40.03], [0.29, 0.8, 40.03], [3.43, 3.01, 40.03], [2.64, 12.42, 38.69], [1.08, 1.34, 38.69], [2.64, 0.8, 38.69], [1.08, 3.01, 38.69], [0.29, 12.42, 37.35], [3.43, 1.34, 37.35], [0.29, 0.8, 37.35], [3.43, 3.01, 37.35], [2.64, 12.42, 36.01], [1.08, 1.34, 36.01], [2.64, 0.8, 36.01], [1.08, 3.01, 36.01], [0.29, 12.42, 34.69], [3.43, 1.34, 34.7], [0.29, 0.79, 34.67], [3.43, 3.01, 34.66], [2.64, 12.43, 33.35], [1.09, 1.34, 33.4], [2.64, 0.79, 33.33], [1.08, 3.0, 33.35], [0.3, 12.4, 31.97], [3.46, 1.34, 32.0], [0.29, 0.77, 32.01], [3.45, 3.0, 31.99], [2.54, 12.52, 30.79], [1.27, 1.35, 30.98], [2.64, 0.78, 30.71], [1.11, 2.93, 30.79], [0.12, 8.1, 45.15], [3.6, 10.32, 45.15], [0.25, 9.61, 45.33], [3.47, 11.83, 45.33], [2.63, 7.99, 44.09], [1.09, 10.2, 44.08], [2.64, 9.66, 44.05], [1.08, 11.87, 44.06], [0.29, 7.99, 42.68], [3.43, 10.21, 42.68], [0.29, 9.66, 42.7], [3.43, 11.88, 42.7], [2.64, 7.99, 41.37], [1.08, 10.21, 41.37], [2.64, 9.66, 41.37], [1.08, 11.88, 41.37], [0.29, 7.99, 40.03], [3.43, 10.21, 40.03], [0.29, 9.66, 40.03], [3.43, 11.88, 40.03], [2.64, 7.99, 38.69], [1.08, 10.21, 38.69], [2.64, 9.66, 38.69], [1.08, 11.88, 38.69], [0.29, 7.99, 37.35], [3.43, 10.21, 37.35], [0.29, 9.66, 37.35], [3.43, 11.88, 37.35], [2.64, 7.99, 36.01], [1.08, 10.21, 36.01], [2.64, 9.66, 36.01], [1.08, 11.88, 36.01], [0.29, 7.99, 34.7], [3.42, 10.21, 34.69], [0.28, 9.65, 34.66], [3.43, 11.87, 34.65], [2.63, 8.0, 33.36], [1.08, 10.22, 33.37], [2.63, 9.66, 33.33], [1.08, 11.87, 33.33], [0.25, 8.01, 32.03], [3.43, 10.22, 31.99], [0.26, 9.66, 31.97], [3.45, 11.87, 31.95], [2.58, 8.03, 30.76], [1.18, 10.32, 30.83], [2.54, 9.6, 30.77], [1.15, 11.85, 30.69]], "relaxed_positions_A": [[2.84, 3.23, 6.51], [0.52, 2.63, 7.03], [1.89, 0.64, 7.18], [4.22, 6.75, 7.78], [1.9, 5.0, 7.91], [2.92, 2.42, 8.72], [4.32, 4.45, 8.45], [0.44, 1.73, 9.25], [2.79, 6.61, 9.7], [0.54, 5.86, 10.29], [1.96, 3.95, 10.29], [4.15, 3.34, 11.11], [1.8, 1.66, 11.18], [2.92, 5.78, 11.95], [4.29, 1.08, 11.95], [0.41, 4.99, 12.54], [2.76, 3.32, 13.03], [0.56, 2.53, 13.61], [1.94, 0.58, 13.61], [4.14, 0.0, 14.41], [1.79, 4.99, 14.48], [2.92, 2.46, 15.28], [4.29, 4.4, 15.28], [0.41, 1.66, 15.86], [2.76, 0.0, 16.36], [0.56, 5.85, 16.94], [1.94, 3.91, 16.94], [4.14, 3.32, 17.74], [1.79, 1.66, 17.8], [2.92, 5.78, 18.6], [4.29, 1.08, 18.6], [0.41, 4.99, 19.18], [2.76, 3.32, 19.68], [0.56, 2.53, 20.26], [1.94, 0.58, 20.26], [4.14, 0.0, 21.06], [1.79, 4.99, 21.13], [2.92, 2.46, 21.93], [4.29, 4.4, 21.93], [0.41, 1.66, 22.51], [2.76, 0.0, 23.0], [0.56, 5.85, 23.59], [1.94, 3.91, 23.59], [4.16, 3.32, 24.38], [1.81, 1.66, 24.42], [2.86, 5.74, 25.21], [4.29, 1.05, 25.17], [0.39, 5.07, 25.84], [2.78, 3.4, 26.29], [0.64, 2.49, 26.8], [2.02, 0.59, 26.98], [4.28, 0.12, 27.52], [1.61, 4.9, 27.83], [3.09, 2.51, 28.49], [3.96, 4.73, 28.58], [0.72, 3.0, 29.08], [2.84, 9.88, 6.51], [0.52, 9.28, 7.03], [1.89, 7.29, 7.18], [4.22, 0.1, 7.78], [1.9, 11.65, 7.91], [2.92, 9.07, 8.72], [4.32, 11.1, 8.45], [0.44, 8.38, 9.25], [2.79, 13.26, 9.7], [0.54, 12.5, 10.29], [1.96, 10.6, 10.29], [4.15, 9.98, 11.11], [1.8, 8.31, 11.18], [2.92, 12.43, 11.95], [4.29, 7.73, 11.95], [0.41, 11.63, 12.54], [2.76, 9.97, 13.03], [0.56, 9.17, 13.61], [1.94, 7.23, 13.61], [4.14, 6.65, 14.41], [1.79, 11.63, 14.48], [2.92, 9.11, 15.28], [4.29, 11.05, 15.28], [0.41, 8.31, 15.86], [2.76, 6.65, 16.36], [0.56, 12.5, 16.94], [1.94, 10.56, 16.94], [4.14, 9.97, 17.74], [1.79, 8.31, 17.8], [2.92, 12.43, 18.6], [4.29, 7.73, 18.6], [0.41, 11.63, 19.18], [2.76, 9.97, 19.68], [0.56, 9.17, 20.26], [1.94, 7.23, 20.26], [4.14, 6.65, 21.06], [1.79, 11.63, 21.13], [2.92, 9.11, 21.93], [4.29, 11.05, 21.93], [0.41, 8.31, 22.51], [2.76, 6.65, 23.0], [0.56, 12.5, 23.59], [1.94, 10.56, 23.59], [4.13, 9.96, 24.41], [1.78, 8.3, 24.46], [2.92, 12.44, 25.23], [4.29, 7.7, 25.28], [0.45, 11.65, 25.83], [2.82, 9.88, 26.4], [0.59, 9.22, 26.94], [1.84, 7.19, 26.95], [4.05, 6.76, 27.6], [1.87, 11.65, 27.72], [3.09, 9.25, 28.75], [4.28, 11.21, 28.35], [0.39, 8.13, 29.1], [0.09, 3.67, 45.21], [3.58, 5.89, 45.2], [0.23, 5.18, 45.38], [3.44, 7.4, 45.38], [2.6, 3.56, 44.14], [1.07, 5.77, 44.14], [2.61, 5.23, 44.11], [1.06, 7.44, 44.11], [0.26, 3.56, 42.73], [3.41, 5.78, 42.73], [0.27, 5.23, 42.75], [3.4, 7.45, 42.75], [2.62, 3.56, 41.42], [1.05, 5.78, 41.42], [2.61, 5.23, 41.42], [1.05, 7.45, 41.42], [0.27, 3.56, 40.08], [3.4, 5.78, 40.08], [0.26, 5.23, 40.08], [3.4, 7.45, 40.08], [2.62, 3.56, 38.74], [1.05, 5.78, 38.74], [2.61, 5.23, 38.74], [1.05, 7.45, 38.74], [0.27, 3.56, 37.4], [3.4, 5.78, 37.4], [0.26, 5.23, 37.4], [3.4, 7.45, 37.4], [2.62, 3.56, 36.06], [1.05, 5.78, 36.06], [2.61, 5.23, 36.06], [1.05, 7.45, 36.06], [0.27, 3.57, 34.73], [3.4, 5.78, 34.72], [0.26, 5.24, 34.71], [3.4, 7.45, 34.71], [2.62, 3.57, 33.38], [1.06, 5.77, 33.37], [2.62, 5.24, 33.41], [1.05, 7.45, 33.35], [0.24, 3.58, 32.07], [3.4, 5.77, 32.02], [0.26, 5.23, 32.0], [3.41, 7.44, 32.02], [2.65, 3.63, 30.71], [1.15, 5.77, 30.71], [2.56, 5.18, 30.84], [1.07, 7.43, 30.66], [0.09, 12.54, 45.21], [3.58, 1.46, 45.2], [0.23, 0.75, 45.38], [3.44, 2.97, 45.38], [2.6, 12.42, 44.14], [1.07, 1.34, 44.14], [2.61, 0.79, 44.11], [1.06, 3.01, 44.11], [0.26, 12.43, 42.73], [3.41, 1.35, 42.73], [0.27, 0.8, 42.75], [3.4, 3.02, 42.75], [2.62, 12.43, 41.42], [1.05, 1.35, 41.42], [2.61, 0.8, 41.42], [1.05, 3.02, 41.42], [0.27, 12.43, 40.08], [3.4, 1.35, 40.08], [0.26, 0.8, 40.08], [3.4, 3.02, 40.08], [2.62, 12.43, 38.74], [1.05, 1.35, 38.74], [2.61, 0.8, 38.74], [1.05, 3.02, 38.74], [0.27, 12.43, 37.4], [3.4, 1.35, 37.4], [0.26, 0.8, 37.4], [3.4, 3.02, 37.4], [2.62, 12.43, 36.06], [1.05, 1.35, 36.06], [2.61, 0.8, 36.06], [1.05, 3.02, 36.06], [0.26, 12.42, 34.73], [3.4, 1.35, 34.73], [0.26, 0.8, 34.73], [3.41, 3.02, 34.72], [2.61, 12.42, 33.39], [1.06, 1.34, 33.43], [2.61, 0.8, 33.4], [1.05, 3.02, 33.39], [0.26, 12.41, 32.03], [3.42, 1.34, 32.02], [0.25, 0.78, 32.07], [3.42, 3.01, 32.04], [2.5, 12.51, 30.84], [1.2, 1.33, 30.96], [2.59, 0.76, 30.77], [1.09, 2.91, 30.81], [0.09, 8.11, 45.21], [3.58, 10.32, 45.2], [0.23, 9.62, 45.38], [3.44, 11.83, 45.38], [2.6, 7.99, 44.14], [1.07, 10.2, 44.14], [2.61, 9.66, 44.11], [1.06, 11.88, 44.11], [0.26, 8.0, 42.73], [3.41, 10.21, 42.73], [0.27, 9.66, 42.75], [3.4, 11.88, 42.75], [2.62, 7.99, 41.42], [1.05, 10.21, 41.42], [2.61, 9.66, 41.42], [1.05, 11.88, 41.42], [0.27, 7.99, 40.08], [3.4, 10.21, 40.08], [0.26, 9.66, 40.08], [3.4, 11.88, 40.08], [2.62, 7.99, 38.74], [1.05, 10.21, 38.74], [2.61, 9.66, 38.74], [1.05, 11.88, 38.74], [0.27, 7.99, 37.4], [3.4, 10.21, 37.4], [0.26, 9.66, 37.4], [3.4, 11.88, 37.4], [2.62, 7.99, 36.06], [1.05, 10.21, 36.06], [2.61, 9.66, 36.06], [1.05, 11.88, 36.06], [0.26, 7.99, 34.72], [3.4, 10.21, 34.72], [0.26, 9.66, 34.73], [3.41, 11.88, 34.72], [2.61, 8.0, 33.38], [1.04, 10.21, 33.4], [2.6, 9.67, 33.4], [1.05, 11.88, 33.41], [0.24, 8.01, 32.03], [3.38, 10.22, 32.03], [0.21, 9.66, 32.04], [3.41, 11.88, 32.03], [2.6, 8.06, 30.75], [1.1, 10.33, 30.86], [2.47, 9.62, 30.85], [1.1, 11.86, 30.8]], "largest_force_eV_per_A": 0.026}, "notes_on_the_results": {"warnings": ["Alone, the slab of RuSi has states deep in its gap, as a face that isn't fully reconstructed does. Its bare levels, the dipole and the work may therefore be far from a real surface's, and so may the line-up where the crystals hardly bond.", "The joined cell has next to no gap in r²SCAN, so the offsets depend on how the states there are filled.", "The joined cell has rearranged, moving an atom of Si in RuSi by 1.4 Å, and another search could end elsewhere."]}, "run_times": ["structure search with the learned potential PET-MAD and D3 (256 atoms): 865 s on 16 vCPUs (AMD EPYC).", "r²SCAN+rVV10 potentials and edges of a bulk crystal in our DFT code, 2 runs (4 to 8 atoms): 3 to 6 s each on 16 vCPUs (AMD EPYC).", "HSE06 band edges of a bulk crystal in our DFT code, 2 runs (4 to 8 atoms): 4 to 9 s each on 16 vCPUs (AMD EPYC).", "r²SCAN+rVV10 relaxation of a slab in our DFT code, 3 runs (112 to 256 atoms): 66 to 888 s each on 16 vCPUs (AMD EPYC).", "r²SCAN+rVV10 single point of a slab in our DFT code, 3 runs (112 to 256 atoms): 54 to 719 s each on 16 vCPUs (AMD EPYC, Intel Xeon)."]}